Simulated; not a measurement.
{"series": "S at the Σ9 (114)[1-10] symmetric tilt boundary of bcc metals", "what_changes": "the host", "about": "These values are gathered from the members' own records, and the series may have further members that aren't given here. A pair of members is compared in the methods that have both. The methods disagree on it if two put it in opposite orders, each by more than any stated margin, and it's otherwise too close to tell if one is within that margin. Signs are counted likewise. A percentage is null where the mean size is within the margin. Agreement between methods doesn't show that they're right.", "quantities": [{"quantity": "segregation energy, in eV: the guest's lowest form at the boundary less its lowest in the bulk, so negative where it's bound", "methods_and_checks": ["r²SCAN relaxations, from a learned potential's search, with the other methods as single points on those structures, scaled to their own lattices. They're at 0 K, with one guest in a small periodic cell. In our tests on 14 cases in metals, twice the area moved the lowest segregation energy by 0.04 eV on average (6% of the mean size, and at most 0.20 eV), and the change in the work of separation by 0.05 eV on average (5% of the mean size, and at most 0.39 eV). Harder searches on other potentials found a form over 0.05 eV lower, in the bulk or at the boundary, in none of 40 random cases, and on the faces in 1 of 40. This sort missed its lab check, of segregation energies in metals. Differences between guests' enthalpies in one metal were off by 0.43 eV, or 139% of their measured size. The median of three of our higher-energy boundaries stood for a polycrystal. Ours is the lowest site's energy at 0 K, while a measurement is made hot, and averages over many sites."], "members": [{"member": "Mo", "r²SCAN": -2.85, "PBEsol": -2.54, "RPBE": -2.55}, {"member": "W", "r²SCAN": -3.71, "PBEsol": -3.29, "RPBE": -3.22}], "agreement": {"margin": 0.05, "all methods": {"on_each_member's_sign": {"agree": 2, "disagree": 0}, "on_each_pair's_order": {"agree": 1, "disagree": 0}}, "PBEsol against r²SCAN": {"on_each_member's_sign": {"agree": 2, "disagree": 0}, "on_each_pair's_order": {"agree": 1, "disagree": 0}, "mean_difference": 0.365, "mean_absolute_difference_as_percent_of_the_mean_size": 11.1, "mean_absolute_difference_in_changes_between_members_as_percent_of_their_mean_size": 12.8}, "RPBE against r²SCAN": {"on_each_member's_sign": {"agree": 2, "disagree": 0}, "on_each_pair's_order": {"agree": 1, "disagree": 0}, "mean_difference": 0.395, "mean_absolute_difference_as_percent_of_the_mean_size": 12.0, "mean_absolute_difference_in_changes_between_members_as_percent_of_their_mean_size": 22.1}}}, {"quantity": "change in the ideal work of separation, in eV for each guest, when the boundary is parted into two free faces, with the guest in its lowest form on or just under either face", "methods_and_checks": ["r²SCAN relaxations, from a learned potential's search, with the other methods as single points on those structures, scaled to their own lattices. They're at 0 K, with one guest in a small periodic cell. In our tests on 14 cases in metals, twice the area moved the lowest segregation energy by 0.04 eV on average (6% of the mean size, and at most 0.20 eV), and the change in the work of separation by 0.05 eV on average (5% of the mean size, and at most 0.39 eV). Harder searches on other potentials found a form over 0.05 eV lower, in the bulk or at the boundary, in none of 40 random cases, and on the faces in 1 of 40. This sort passed its lab check, of the sign of a guest's effect on cohesion in metals. Most of those measurements are loose, and the size of the change is unchecked."], "members": [{"member": "Mo", "r²SCAN": -2.14, "PBEsol": -1.86, "RPBE": -2.06}, {"member": "W", "r²SCAN": -2.61, "PBEsol": -2.3, "RPBE": -2.52}], "agreement": {"margin": 0.05, "all methods": {"on_each_member's_sign": {"agree": 2, "disagree": 0}, "on_each_pair's_order": {"agree": 1, "disagree": 0}}, "PBEsol against r²SCAN": {"on_each_member's_sign": {"agree": 2, "disagree": 0}, "on_each_pair's_order": {"agree": 1, "disagree": 0}, "mean_difference": 0.295, "mean_absolute_difference_as_percent_of_the_mean_size": 12.4, "mean_absolute_difference_in_changes_between_members_as_percent_of_their_mean_size": 6.4}, "RPBE against r²SCAN": {"on_each_member's_sign": {"agree": 2, "disagree": 0}, "on_each_pair's_order": {"agree": 1, "disagree": 0}, "mean_difference": 0.085, "mean_absolute_difference_as_percent_of_the_mean_size": 3.6, "mean_absolute_difference_in_changes_between_members_as_percent_of_their_mean_size": 2.1}}}]}